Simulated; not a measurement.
{"title": "N dissolved in Ti₅Si₃, between its sites and at its vacancies", "series": ["Light impurities in Ti₅Si₃, at Si vacancies", "Light impurities in Ti₅Si₃, at Ti vacancies", "Light impurities in Ti₅Si₃, between the sites", "N in silicides, at vacancies", "N in silicides, between the sites"], "method": "Plane-wave PAW DFT in VASP 6.6.1, in a neutral periodic cell of the ideal crystal, of fixed size, with no spin–orbit coupling. The supercells have no spin, though PBEsol tested the guest's main structures for a moment. The learned potentials PET-OMat-S 1.0 and PET-MAD-S 1.6 proposed structures and shaped the optimiser's steps, and give none of the values. r²SCAN relaxed them with quicker settings: a coarse 2×2×2 k-mesh, a smearing of 0.2 eV, a cutoff of 400 eV, and softer PAW datasets, some with fewer semicore shells. Those also gave the guest's force constants, by central differences with the host held still. Its final energies are single points at 500 eV, with the recommended or harder datasets, on a 5×5×4 mesh in the coarse mesh's density (Harris's energy), extrapolated from a smearing of 0.1 eV to none. For those each structure was given any symmetry that it had within 0.1 Å, and stretched to those datasets' lattice, which was relaxed at 800 eV. r²SCAN+rVV10, PBEsol and RPBE gave single points at those structures on the coarse mesh, stretched to each one's own lattice (for r²SCAN+rVV10 only to first order, by the pressure), and take r²SCAN's correction for the mesh and its force constants. Each relaxed its own gases and elements.", "search": "Each potential relaxed the guest from starts all over the crystal and within 2.8 Å of each vacancy, and shook the lowest forms. Forms with a neighbour of another element in the vacancy, and the guest at that neighbour's site, were also sought. r²SCAN screened the unlike low ones by single points, and relaxed the likeliest. A lower form can be missed, and the guest meets no other defect or guest. Twenty random cases were searched again, harder and from another seed but with the same potentials. They gave no lower interstitial, and one trap that was 0.04 eV lower. ", "definitions": "A solution energy is that of putting one guest atom in the crystal, in the lowest form found, and is positive where that costs energy. It's static unless it has the zero-point energies, of the guest and the gas alone. At a vacancy the guest may take the empty site or lie beside it, and the removed atom joins its own pure element (diamond-cubic Si; hexagonal close-packed Ti), so those energies are lower in a crystal that is poor in that element, and the sites are not for one equilibrium. A binding energy is that gained when an interstitial guest meets a vacancy that is already there. A solubility is the guests per host atom in equilibrium with 1 bar of each named gas, for an ideal gas and guests that don't meet. Above about −2 it only says how far the guest's activity must fall for the solution to be dilute, and any compound that the guest forms with the host would cap it. Values at a temperature count the guest's own harmonic vibrations and its equivalent places, but not the host's vibrations, expansion, melting or changes of phase, which can be worth a decade or two. A relaxation volume is the defect's swelling of the crystal at a fixed shape: the rise in the cell's pressure times its volume, over the bulk modulus for an even scaling of the perfect crystal. A free crystal's can differ much where the crystal is anisotropic or its atoms shift under pressure, and a small one even in sign. The strain energy is roughly what the even swelling would release, and hasn't been taken off.", "known_errors": "We found no sound measurement for this sort of guest and host, so these values are unchecked. In tests, a still finer mesh moved solution and binding energies by up to 0.07 eV (6%) in eight cases, harder datasets at 600 eV by up to 0.04 eV (1%) in six, and a self-consistent density moved five solution energies by up to 0.03 eV (1%). Seventeen metals' vacancies were within 3% of a second program's. The fine mesh's own correction can be 0.6 eV (20 to 60%), so the other methods, which borrow it, aren't wholly independent. The cell's size wasn't tested. Relaxation volumes come from the coarse mesh, and were up to 12% off for five interstitials, and probably about 20% for copper's vacancy, though one doubtful test gave 50%.", "host": {"name": "Ti₅Si₃", "structure": "Mn₅Si₃ type", "space_group": "P6_3/mcm (193)", "r²SCAN lattice constants, Å": [7.452, 7.452, 5.116], "r²SCAN bulk modulus, under a uniform stretch with no relaxation, GPa": 154, "supercell": "144 sites, about 13 Å or more from their images", "formation energy, eV per atom": {"r²SCAN": -0.81, "r²SCAN+rVV10": -0.82, "PBEsol": -0.83, "RPBE": -0.75}, "r²SCAN mean Bader charges, e": {"Ti": 1.12, "Si": -1.87}}, "forms": {"as an interstitial": {"solution energy, eV": {"from N₂ gas": {"static": {"r²SCAN": -3.88, "r²SCAN+rVV10": -4.07, "PBEsol": -4.06, "RPBE": -3.12}, "with zero-point energies": {"r²SCAN": -3.88, "r²SCAN+rVV10": -4.06, "PBEsol": -4.05, "RPBE": -3.11}}, "from NH₃, leaving H₂": {"static": {"r²SCAN": -2.89, "r²SCAN+rVV10": -3.07, "PBEsol": -2.83, "RPBE": -2.3}, "with zero-point energies": {"r²SCAN": -3.33, "r²SCAN+rVV10": -3.51, "PBEsol": -3.26, "RPBE": -2.72}}}, "agreement": "r²SCAN, r²SCAN+rVV10, PBEsol and RPBE put the static solution energy from N₂ gas from -4.07 to -3.12 eV, a spread of 24% of r²SCAN's value.", "log₁₀ of the solubility in this form": {"under N₂": {"100 °C": {"r²SCAN": 47.3, "r²SCAN+rVV10": 49.8, "PBEsol": 49.7, "RPBE": 36.9}, "400 °C": {"r²SCAN": 23.9, "r²SCAN+rVV10": 25.3, "PBEsol": 25.2, "RPBE": 18.1}, "800 °C": {"r²SCAN": 13.1, "r²SCAN+rVV10": 14.0, "PBEsol": 13.9, "RPBE": 9.5}}, "under NH₃ and H₂": {"100 °C": {"r²SCAN": 44.0, "r²SCAN+rVV10": 46.5, "PBEsol": 43.1, "RPBE": 35.9}, "400 °C": {"r²SCAN": 24.6, "r²SCAN+rVV10": 26.0, "PBEsol": 24.1, "RPBE": 20.1}, "800 °C": {"r²SCAN": 15.8, "r²SCAN+rVV10": 16.7, "PBEsol": 15.5, "RPBE": 13.0}}}, "r²SCAN's lowest form": {"form": "The guest lies 2.26 Å from the nearest site, which is one of Ti.", "guest's nearest atoms' distances, Å": {"Ti": [2.16, 2.16, 2.16, 2.16, 2.16, 2.16]}, "guest's Bader charge, e": -1.78, "guest's Bader volume, Å³": 11.8, "quanta of the guest's vibrations, meV": [55, 57, 57], "relaxation volume, Å³": -1.8, "strain energy of the fixed cell, eV": 0.0, "atoms around the guest (x y z from it, Å)": "Ti 0.89 1.54 -1.23; Ti -1.78 0.00 -1.23; Ti 0.89 -1.54 -1.23; Ti -0.89 1.54 1.23; Ti 1.78 0.00 1.23; Ti -0.89 -1.54 1.23; Si -1.48 2.57 -1.32; Si 2.97 0.00 -1.32; Si -1.48 -2.57 -1.32; Si 1.48 2.57 1.32; Si -2.97 0.00 1.32; Si 1.48 -2.57 1.32"}}, "at the Si vacancy": {"lone vacancy's formation energy, eV": {"r²SCAN": 4.09, "r²SCAN+rVV10": 4.19, "PBEsol": 4.18, "RPBE": 3.74}, "solution energy, with the making of the vacancy, eV": {"from N₂ gas": {"static": {"r²SCAN": 1.13, "r²SCAN+rVV10": 1.04, "PBEsol": 1.07, "RPBE": 1.53}, "with zero-point energies": {"r²SCAN": 1.1, "r²SCAN+rVV10": 1.02, "PBEsol": 1.05, "RPBE": 1.51}}, "from NH₃, leaving H₂": {"static": {"r²SCAN": 2.12, "r²SCAN+rVV10": 2.04, "PBEsol": 2.3, "RPBE": 2.35}, "with zero-point energies": {"r²SCAN": 1.65, "r²SCAN+rVV10": 1.58, "PBEsol": 1.84, "RPBE": 1.9}}}, "binding energy, eV": {"static": {"r²SCAN": -0.92, "r²SCAN+rVV10": -0.92, "PBEsol": -0.96, "RPBE": -0.91}, "with zero-point energies": {"r²SCAN": -0.89, "r²SCAN+rVV10": -0.89, "PBEsol": -0.93, "RPBE": -0.88}}, "agreement": "r²SCAN, r²SCAN+rVV10, PBEsol and RPBE put the static binding energy from -0.96 to -0.91 eV, a spread of 5% of r²SCAN's value.", "note": "The guest is hardly bound, or repelled, at the places tried near that vacancy, and one further off may bind it more.", "in r²SCAN": {"form": "The guest is on a site of Si, 0.61 Å from its centre.", "guest's nearest atoms' distances, Å": {"Ti": [2.03, 2.03, 2.48, 2.48]}, "guest's Bader charge, e": -1.74, "guest's Bader volume, Å³": 14.7, "quanta of the guest's vibrations, meV": [22, 38, 49], "relaxation volume, Å³": -8.8, "strain energy of the fixed cell, eV": 0.02, "atoms around the guest (x y z from it, Å)": "Ti 1.99 -0.36 0.00; Ti -0.68 -1.91 0.00; Ti 0.20 -0.34 -2.45; Ti 0.20 -0.34 2.45; Ti 1.06 2.22 1.25; Ti -2.46 0.20 1.25; Ti 1.06 2.22 -1.25; Ti -2.46 0.20 -1.25; Ti -1.69 2.93 0.00; Si -1.14 1.97 -2.61; Si -1.14 1.97 2.61"}}, "at the Ti vacancy": {"site": "Ti has 2 kinds of site, and its lowest vacancy found is on the Wyckoff site 4d alone, and on the site 6g with the guest, so the binding energy includes that move.", "lone vacancy's formation energy, eV": {"r²SCAN": 2.88, "r²SCAN+rVV10": 2.95, "PBEsol": 2.99, "RPBE": 2.66}, "solution energy, with the making of the vacancy, eV": {"from N₂ gas": {"static": {"r²SCAN": 0.09, "r²SCAN+rVV10": 0.04, "PBEsol": 0.08, "RPBE": 0.54}, "with zero-point energies": {"r²SCAN": 0.1, "r²SCAN+rVV10": 0.05, "PBEsol": 0.09, "RPBE": 0.55}}, "from NH₃, leaving H₂": {"static": {"r²SCAN": 1.08, "r²SCAN+rVV10": 1.04, "PBEsol": 1.31, "RPBE": 1.36}, "with zero-point energies": {"r²SCAN": 0.65, "r²SCAN+rVV10": 0.6, "PBEsol": 0.89, "RPBE": 0.94}}}, "binding energy, eV": {"static": {"r²SCAN": -1.09, "r²SCAN+rVV10": -1.16, "PBEsol": -1.16, "RPBE": -1.0}, "with zero-point energies": {"r²SCAN": -1.09, "r²SCAN+rVV10": -1.16, "PBEsol": -1.16, "RPBE": -1.0}}, "agreement": "r²SCAN, r²SCAN+rVV10, PBEsol and RPBE put the static binding energy from -1.16 to -1.00 eV, a spread of 15% of r²SCAN's value.", "note": "The guest is hardly bound, or repelled, at the places tried near that vacancy, and one further off may bind it more.", "in r²SCAN": {"form": "The guest lies 2.08 Å from the nearest site, which is one of Ti. Site with no atom of its own within 0.7 Å: Ti (2.4 Å from the guest).", "guest's nearest atoms' distances, Å": {"Ti": [2.06, 2.09, 2.09, 2.13, 2.13]}, "guest's Bader charge, e": -1.68, "guest's Bader volume, Å³": 12.9, "quanta of the guest's vibrations, meV": [52, 57, 58], "relaxation volume, Å³": -1.5, "strain energy of the fixed cell, eV": 0.0, "atoms around the guest (x y z from it, Å)": "Ti -0.85 1.48 -1.16; Ti -0.78 -1.61 -1.08; Ti 1.78 -0.13 -1.08; Ti -1.66 -0.10 1.32; Ti 0.92 1.39 1.32; Si -2.91 -0.12 -1.20; Si 1.55 2.46 -1.20; Si -1.43 2.48 1.44; Si -1.34 -2.67 1.42; Si 2.98 -0.18 1.42; Si 1.55 -2.69 -1.32"}}}, "run_times": ["a perfect crystal, relaxed in r²SCAN in VASP, 4 runs (2 to 16 atoms): 74 to 978 s each on 32 vCPUs (AMD EPYC, Intel Xeon).", "a perfect crystal, relaxed in PBEsol in VASP, 3 runs (2 to 16 atoms): 35 to 605 s each on 32 vCPUs (AMD EPYC).", "a perfect crystal, relaxed in RPBE in VASP, 3 runs (2 to 16 atoms): 33 to 702 s each on 32 vCPUs (AMD EPYC, Intel Xeon).", "a perfect crystal, relaxed in r²SCAN+rVV10 in VASP, 3 runs (2 to 16 atoms): 77 to 1,237 s each on 32 vCPUs (AMD EPYC).", "a reference gas, relaxed in r²SCAN in VASP, with its vibrations, 3 runs (2 to 4 atoms): 197 to 542 s each on 16 vCPUs (AMD EPYC).", "a reference gas, relaxed in PBEsol in VASP, with its vibrations, 3 runs (2 to 4 atoms): 131 to 211 s each on 16 vCPUs (AMD EPYC).", "a reference gas, relaxed in RPBE in VASP, with its vibrations, 3 runs (2 to 4 atoms): 90 to 210 s each on 16 vCPUs (AMD EPYC).", "a reference gas, relaxed in r²SCAN+rVV10 in VASP, with its vibrations, 3 runs (2 to 4 atoms): 550 to 1,448 s each on 16 vCPUs (AMD EPYC).", "single points in r²SCAN and r²SCAN+rVV10 in VASP, with Bader charges by critic2, and r²SCAN's levels on the fine mesh, 8 runs (143 to 145 atoms): 5,088 to 13,963 s each on 32 vCPUs (AMD EPYC, Intel Xeon).", "a PBEsol single point in VASP, on the coarse mesh, 8 runs (143 to 145 atoms): 1,100 to 2,192 s each on 16 vCPUs (AMD EPYC, Intel Xeon).", "a RPBE single point in VASP, on the coarse mesh, 8 runs (143 to 145 atoms): 1,519 to 2,696 s each on 16 vCPUs (AMD EPYC, Intel Xeon).", "a search for forms and paths with the learned potential PET-OMat-S 1.0, which only proposes structures (145 atoms): 747 s on 8 vCPUs (Intel Xeon).", "a search for forms and paths with the learned potential PET-MAD-S 1.6, which only proposes structures (145 atoms): 1,159 s on 8 vCPUs (Intel Xeon).", "the choice of the next runs, with any further paths from the learned potential PET-OMat-S 1.0, 4 runs: 2 to 3 s each on 4 vCPUs (AMD EPYC, Intel Xeon).", "a r²SCAN single point in VASP, to screen a proposed structure, 32 runs (143 to 145 atoms): 975 to 3,062 s each on 16 vCPUs (AMD EPYC, Intel Xeon).", "a r²SCAN relaxation in VASP, with the guest's force constants, 4 runs (144 to 145 atoms): 3,210 to 5,218 s each on 32 vCPUs (AMD EPYC, Intel Xeon).", "a r²SCAN search for a saddle in VASP, with the guest's force constants and a descent to its ends, 2 runs (145 atoms): 5,190 to 9,508 s each on 32 vCPUs (AMD EPYC).", "PBEsol single points in VASP, with and without spin, 4 runs (144 to 145 atoms): 3,440 to 5,294 s each on 16 vCPUs (AMD EPYC, Intel Xeon).", "a search for single sites' forms with the learned potential PET-MAD-S 1.6, which only proposes structures, 2 runs (143 atoms): 590 to 651 s each on 4 vCPUs (AMD EPYC).", "a search for single sites' forms with the learned potential PET-OMat-S 1.0, which only proposes structures, 2 runs (143 atoms): 392 to 451 s each on 4 vCPUs (AMD EPYC).", "a r²SCAN relaxation in VASP, 2 runs (143 atoms): 2,136 to 2,304 s each on 32 vCPUs (AMD EPYC).", "a search for the guest's forms at a vacancy with the learned potential PET-OMat-S 1.0, which only proposes structures, 4 runs (144 atoms): 202 to 319 s each on 8 vCPUs (AMD EPYC, Intel Xeon).", "a search for the guest's forms at a vacancy with the learned potential PET-MAD-S 1.6, which only proposes structures, 2 runs (144 atoms): 255 to 426 s each on 8 vCPUs (Intel Xeon)."]}